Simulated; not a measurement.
{"property": "nucleation of a metal on a surface: a small cluster, flat against heaped", "metal": "Au", "atoms": 4, "substrate": "bare WC(0001), ending in W", "series": ["Au clusters on bare WC(0001), ending in W, by the number of atoms", "Clusters of 4 atoms on bare WC(0001), ending in W, by the metal", "Clusters of 4 Au atoms, by the substrate"], "slab": "The slab was cut from the bulk crystal, with 7 atomic layers, and W outermost on both sides. The lowest 3 are held at the bulk's places. Its cell has 84 atoms.", "method": "Plane-wave PAW DFT, with a dipole correction, a 3×3 k-mesh and 0.15 eV of Gaussian smearing, from which the energies are extrapolated to none. r²SCAN+rVV10 (cutoff 450 eV) chose the structures. RPBE (420 eV) and PBEsol (420 eV) relaxed those again wherever they give a value, with no wider search. All are on r²SCAN+rVV10's lattice. In the DFT code each final energy had a search for lower electronic states with collinear spins, which doesn't try every magnetic order. There is no spin–orbit, zero-point or thermal term, and no vibrations were calculated. The free atom is in each method's lowest state, which needn't be the real atom's.", "search": "The learned potentials PET-MAD-S v1.6.0 and PET-OMat-S v1.0.0 (with D3) and a third one relaxed 450 random, grown and altered starts, and any that split or came within 4.3 Å of its periodic image was dropped. r²SCAN+rVV10 at 450 eV on a 2×2 k-mesh shifted off Γ began to relax 19 of their low structures, and went on with 4, of which 3 had the full settings. A potential also chose some of the relaxations' steps, but every structure here ends on DFT's own forces (at most 0.06 eV/Å, or 0.08 in the other relaxed methods).", "definitions": "A cluster is heaped if an atom sits on top of others, or stands over 1.2 Å above one and clearly further from the slab, so an upright one counts. Any other is called flat, and can be tilted, puckered or even three-dimensional. Either may be a saddle. One under which a bond of the slab has parted counts apart, as reacted. Reactions, alloying and defects weren't searched for. But for their difference, the energies are of the lower of flat and heaped, and a positive binding is a gain.", "known_errors": "This method missed our own marks against measurements. In r²SCAN+rVV10, dimers' binding on metals had a median error of 47% (0.09 eV; always guessing the measured median gives 34%), too strong in 6 of 14, with the right sign in 10 of 11 changes over 0.1 eV. Lone atoms' binding, nearly all on metals, had a median error of 26% (0.53 eV; always guessing the measured median gives 15%), too strong in 21 of 26, with the right sign in 48 of 62 changes over 0.1 eV. Whether the flat cluster of six is the lower gave the observed wetting in 50 of 59 pairs, and wrongly said 'wets' in 9 and 'does not wet' in 0, while guessing that metals alone are wetted gets 50. No nitride, silica or passivated face was among these. A search of twice the effort from another seed, on 25 random pairs of this sort, ended over 0.1 eV lower for 8 of 129 structures and as much higher for 1 (by at most 1.2 eV, or 11% of that one's binding against free atoms). It found 6 forms that the first hadn't, and missed 3. With a denser mesh (and a metal one layer thicker) or a wider sheet, the binding per atom of 12 clusters of four against free atoms moved by at most 0.09 eV (2%). Heaped less flat moved by at most 0.11 eV (10% of its mean size), but for one case whose new search missed the lowest heap, by 2.0 eV.", "doubts": ["Some of these results are doubtful; see the notes after them."], "energies_eV": {"heaped less flat, for the whole cluster (positive if flat is lower)": {"r²SCAN+rVV10": 0.64, "RPBE": 0.27, "PBEsol": 0.71}, "binding per atom, against lone adatoms": {"r²SCAN+rVV10": 0.02, "RPBE": -0.05, "PBEsol": 0.09}, "binding of the last atom, against a lone adatom": {"r²SCAN+rVV10": 0.12, "RPBE": -0.04, "PBEsol": 0.2}, "energy per atom over the bulk metal": {"r²SCAN+rVV10": -0.35, "RPBE": -0.52, "PBEsol": -0.41}, "binding per atom, against free atoms": {"r²SCAN+rVV10": 4.17, "RPBE": 2.98, "PBEsol": 4.14}, "binding against two clusters, of 2 and 2 atoms": {"r²SCAN+rVV10": 0.22, "RPBE": 0.02, "PBEsol": 0.34}}, "agreement_on_the_sign": {"heaped less flat, for the whole cluster (positive if flat is lower)": "all 3 methods agree", "binding per atom, against lone adatoms": "the methods disagree"}, "structures_in_r²SCAN+rVV10": {"surface_cell_ang": [[10.07, 0.0], [-5.04, 8.72]], "flat": {"shape": "planar", "raised_atoms": 0, "distances_between_neighbours_ang": [2.86, 2.87, 2.88, 2.95, 2.96], "each_atom's_nearest_in_the_slab_ang": ["W 2.69, W 2.71, W 2.71", "W 2.67, W 2.77, W 2.78", "W 2.67, W 2.77, W 2.78", "W 2.66, W 2.78, W 2.78"], "heights_over_the_clean_slab's_highest_atom_but_H_ang": [2.1, 2.17, 2.17, 2.18], "largest_move_of_a_slab_atom_but_H_ang": 0.1, "bader_charge_e": -2.03, "atoms'_Hirshfeld_moments_muB": [0.0, 0.0, 0.0, 0.0], "moment_of_the_cell_muB": 0.0, "work_function_eV": 4.37, "binding_within_the_cluster_lifted_off_and_frozen_eV": 5.91, "binding_of_that_frozen_cluster_to_the_slab_eV": 10.78, "distance_to_its_periodic_image_ang": 5.0, "atoms_from_its_middle_ang": ["Au 1.28 -2.21 -0.06", "Au -1.26 -0.70 0.02", "Au 1.23 0.74 0.02", "Au -1.25 2.17 0.02"], "nearest_slab_atoms_ang": ["W -0.43 0.75 -2.07", "W 2.13 -3.69 -2.14", "W -0.47 -2.26 -2.13", "W 2.19 -0.72 -2.13", "W -0.40 3.66 -2.16", "W -2.97 2.18 -2.16", "W 2.15 2.21 -2.16", "W -2.99 -0.76 -2.16"]}, "heaped": {"shape": "three-dimensional", "raised_atoms": 1, "distances_between_neighbours_ang": [2.72, 2.72, 2.72, 3.03, 3.03, 3.03], "each_atom's_nearest_in_the_slab_ang": ["W 2.72, W 2.73, W 2.73", "W 4.16", "W 2.72, W 2.73, W 2.73", "W 2.72, W 2.73, W 2.73"], "heights_over_the_clean_slab's_highest_atom_but_H_ang": [2.15, 4.23, 2.15, 2.15], "largest_move_of_a_slab_atom_but_H_ang": 0.07, "bader_charge_e": -1.6, "atoms'_Hirshfeld_moments_muB": [0.0, 0.0, 0.0, 0.0], "moment_of_the_cell_muB": 0.0, "work_function_eV": 4.32, "binding_within_the_cluster_lifted_off_and_frozen_eV": 5.41, "binding_of_that_frozen_cluster_to_the_slab_eV": 10.63, "distance_to_its_periodic_image_ang": 7.6, "atoms_from_its_middle_ang": ["Au -0.87 1.52 -0.52", "Au 0.00 0.00 1.56", "Au 1.75 0.00 -0.52", "Au -0.88 -1.52 -0.52"], "nearest_slab_atoms_ang": ["W 0.00 0.00 -2.60", "W 0.01 -2.96 -2.66", "W -2.57 -1.48 -2.66", "W 0.01 2.96 -2.66", "W 2.56 1.49 -2.66", "W -2.57 1.48 -2.66", "W 2.56 -1.49 -2.66"]}}, "lone_adatom": {"binding_against_the_free_atom_eV": {"r²SCAN+rVV10": 4.15, "RPBE": 3.03, "PBEsol": 4.05}, "in_r²SCAN+rVV10": {"each_atom's_nearest_in_the_slab_ang": ["W 2.69, W 2.69, W 2.69"], "heights_over_the_clean_slab's_highest_atom_but_H_ang": [2.07], "largest_move_of_a_slab_atom_but_H_ang": 0.06, "bader_charge_e": -0.51, "atoms'_Hirshfeld_moments_muB": [0.0], "moment_of_the_cell_muB": 0.0, "work_function_eV": 4.54}}, "free_atom's_unpaired_electrons": {"r²SCAN+rVV10": 1.0, "RPBE": 1.0, "PBEsol": 1.0}, "bulk_metal_cohesive_energy_eV": {"r²SCAN+rVV10": 3.82, "RPBE": 2.46, "PBEsol": 3.73}, "clean_slab_in_r²SCAN+rVV10": {"work_function_eV": 5.18}, "other_runs": "Those of the lone adatom, the clean slab and the other references are in this pair's record of two atoms, and each smaller cluster's in its own.", "notes_on_the_results": {"doubts": ["With 4 Au a learned potential gave a lower structure that came too near its periodic image, such as an endless chain, so a larger cell may hold a lower and longer shape."]}, "run_times": ["relaxations with a learned potential, and not DFT, 5 runs (88 atoms): 1 to 9 s each on one shared H100.", "search for a cluster's structures on the learned potential PET-MAD-S v1.6.0 (88 atoms): 237 s on 8 vCPUs (Intel Xeon).", "search for a cluster's structures on the learned potential PET-OMat-S v1.0.0 (88 atoms): 220 s on 8 vCPUs (AMD EPYC).", "r²SCAN+rVV10 points of a first look at a cluster, in the DFT code, 9 runs (88 atoms): 73 to 218 s each on 8 vCPUs (AMD EPYC, AMD EPYC 9755, Intel Xeon).", "r²SCAN+rVV10 points of a first look at a cluster (first steps chosen on PET-MAD-S v1.6.0, corrected to them), in the DFT code, 6 runs (88 atoms): 91 to 220 s each on 8 vCPUs (AMD EPYC 9755, Intel Xeon).", "r²SCAN+rVV10 points of a first look at a cluster (first steps chosen on PET-OMat-S v1.0.0, corrected to them), in the DFT code, 4 runs (88 atoms): 87 to 129 s each on 8 vCPUs (AMD EPYC 9755, Intel Xeon).", "r²SCAN+rVV10 points that relax a cluster, with the search for lower states (first steps chosen on PET-MAD-S v1.6.0, corrected to them), in the DFT code (88 atoms): 561 s on 16 vCPUs (AMD EPYC).", "r²SCAN+rVV10 points that relax a cluster, with the search for lower states, in the DFT code (88 atoms): 1,163 s on 16 vCPUs (Intel Xeon).", "r²SCAN+rVV10 points that relax a cluster, with the search for lower states (first steps chosen on PET-OMat-S v1.0.0, corrected to them), in the DFT code (88 atoms): 1,220 s on 16 vCPUs (Intel Xeon).", "RPBE points that relax a cluster, with the search for lower states (first steps chosen on PET-MAD-S v1.6.0, corrected to them), in the DFT code (88 atoms): 371 s on 16 vCPUs (Intel Xeon).", "PBEsol points that relax a cluster, with the search for lower states (first steps chosen on PET-MAD-S v1.6.0, corrected to them), in the DFT code (88 atoms): 215 s on 16 vCPUs (Intel Xeon).", "r²SCAN+rVV10 single points of a cluster lifted off its slab, with the search for lower states, in the DFT code, 2 runs (4 atoms): 78 to 100 s each on 8 vCPUs (AMD EPYC 9755).", "RPBE points that relax a cluster, with the search for lower states (first steps chosen on PET-OMat-S v1.0.0, corrected to them), in the DFT code (88 atoms): 591 s on 16 vCPUs (Intel Xeon).", "PBEsol points that relax a cluster, with the search for lower states (first steps chosen on PET-OMat-S v1.0.0, corrected to them), in the DFT code (88 atoms): 285 s on 16 vCPUs (Intel Xeon)."]}